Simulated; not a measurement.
{"material": "P-3m1 Pr₂O₂S(0001) on P6₃/mmc WS₂(0001)", "family": "junctions of semiconductors and insulators", "design": {"substrate": "WS2", "film": "Pr2O2S", "fit": 1}, "method": "One abrupt interface between two stoichiometric slabs in vacuum, at 0 K, with the film strained to the substrate. Indices are on the axes of each space group's standard setting. Each crystal was relaxed beforehand in r²SCAN+rVV10 in VASP. The learned potential PET-MAD ranked its faces and endings, and with D3 chose the arrangement, and but for magnetic metals and some other magnets set the film's thinning and inner displacements and each slab's far face, which DFT holds as they are. r²SCAN+rVV10 in our DFT code (PAW, 480 eV, dipole correction) relaxed up to 6 Å on each side of the interface, and the same atoms of each slab alone, for up to three pairs of endings. The values are those of the pair with the highest work of separation less the cost of its two cuts, which is the potential's less what the bare slabs gain in DFT. Band edges are those of the unstrained bulk crystals in HSE06, plus any spin–orbit shift from r²SCAN in VASP, lined up by the atoms' potentials in each slab's middle, and followed to the interface along any field there.", "check_against_measurements": {"summary": "The valence offsets were compared with published measurements on 103 pairs, whatever face was measured, and the conduction offsets on 40, many of them derived from measured gaps. They were 0.91 and 0.93 eV off (root mean square). Half of the valence offsets were within 0.38 eV, but 19 missed by over 1 eV, and the worst by 3.9 eV. Sorted afterwards, those with a face that is said to be made neutral by a partly filled plane, or with a warning of a field, did no better than predicting no change, and those with a gap of over 6 eV were about 1.2 eV off. The work and the dipole are unchecked. About a fifth of the library was added after this comparison: most of its magnets, ordered alloys and semimetals, every crystal of over 24 atoms, and those with Pr, Nd or a noble gas.", "properties": {"valence offset": {"bar": "missed, with a mean error in a change of 0.92 eV, against a bar of 0.35 and 1.76 for predicting no change", "least_change_taken_as_resolved": "0.95 eV"}, "conduction offset": {"bar": "missed, with a mean error in a change of 0.70 eV, against a bar of 0.35 and 1.42 for predicting no change", "least_change_taken_as_resolved": "0.95 eV"}}}, "warnings": ["The 4f electrons of Pr are held in the core, as for a trivalent atom, by pslibrary's PAW files with an added f projector that was set by agreement with VASP.", "In real Pr₂O₂S, 4f levels can lie inside this gap, which may then be narrower by over 1 eV, with a higher valence edge, and neither code has them.", "Nothing tests how far the two crystals would react in time, or whether this interface could be grown. Other faces, endings or oxygen contents can give very different values."], "substrate": {"formula": "WS2", "space_group": "P6_3/mmc", "lattice_lengths_A": [3.167, 3.167, 12.419], "face": "(0001)", "cells_in_the_ending": 1, "outer_planes_before_relaxing": "S, W at 1.6 Å", "on_the_relaxed_bare_face": "each element's outermost atom lies at a depth of 0.0 Å for S and 1.6 Å for W", "hse06_gap_eV": 1.5, "r2scan_rvv10_gap_without_spin_orbit_coupling_eV": 1.11, "spin_orbit_coupling_included": true, "bare_ionisation_energy_eV": 5.46, "bare_electron_affinity_eV": 3.95}, "film": {"formula": "Pr2O2S", "space_group": "P-3m1", "lattice_lengths_A": [3.997, 3.997, 6.865], "face": "(0001)", "cells_in_the_ending": 1, "outer_planes_before_relaxing": "O, Pr at 0.6 Å, S at 2.5 Å", "on_the_relaxed_bare_face": "each element's outermost atom lies at a depth of 0.0 Å for O, 0.5 Å for Pr and 2.4 Å for S", "note": "The lattice lengths are the unstrained crystal's, and the bare levels the strained film's.", "hse06_gap_eV": 3.88, "r2scan_rvv10_gap_without_spin_orbit_coupling_eV": 3.16, "spin_orbit_coupling_included": true, "bare_ionisation_energy_eV": 5.53, "bare_electron_affinity_eV": 1.66}, "fit": "4 cells of Pr₂O₂S(0001) on 7 of WS₂(0001), with [1-210] along [5-4-10], in 60.8 Å² and 144 atoms; the film is strained by +4.8% and +4.8% in the plane and −4.3% along its normal", "values": {"valence_offset_eV": -0.15, "conduction_offset_eV": 2.22, "work_of_separation_J_per_m2": 0.41, "shortest_distance_across_A": 2.95, "interface_dipole_eV": -0.07, "alignment": "straddling (type I), with the lower conduction edge in WS₂ and the higher valence edge in WS₂"}, "standard_errors": {}, "definitions": {"valence_offset_eV": "The film's valence edge less the substrate's.", "conduction_offset_eV": "The film's conduction edge less the substrate's.", "work_of_separation_J_per_m2": "The energy to part the interface into two relaxed slabs, with the film still strained.", "shortest_distance_across_A": "The shortest distance between an atom of the substrate and one of the film.", "interface_dipole_eV": "How far joining raises the film's levels against the substrate's, from where a common vacuum level puts them."}, "search": ["the learned potential PET-MAD, with D3's dispersion, relaxed 32 placings, and has a work of separation of 0.62 J/m² for this one", "WS₂ ends, before relaxing and in one cell of its face, in S, W at 1.6 Å", "Pr₂O₂S ends, before relaxing and in one cell of its face, in O, Pr at 0.6 Å, S at 2.5 Å", "the potential has no spin, and was given La in place of Pr"], "other_endings": [], "bonding": "shortest distance across 2.95 Å (O–S, the film's atom first); contacts within 1.17 times their covalent radii and 0.7 Å of both atoms' shortest: Pr–S 4.9 per nm² at 3.38–3.44 Å", "structure": {"cell_A": [[-1.584, 8.229, 0.0], [-6.335, -5.486, 0.0], [0.0, 0.0, 56.0]], "symbols": "S W S S W S S W S S W S S W S S W S S W S S W S S W S S W S S W S S W S S W S S W S S W S S W S S W S S W S S W S S W S S W S S W S S W S S W S S W S S W S S W S S W S O Pr S Pr O O Pr S Pr O O Pr S Pr O O Pr S Pr O O Pr S Pr O O Pr S Pr O O Pr S Pr O O Pr S Pr O O Pr S Pr O O Pr S Pr O O Pr S Pr O O Pr S Pr O", "substrate_atoms": 84, "positions_from_the_learned_potential_A": [[-3.17, -1.83, 6.71], [-4.75, -0.92, 8.27], [-3.17, -1.83, 9.83], [-4.75, -0.91, 12.88], [-3.17, -1.83, 14.44], [-4.75, -0.91, 16.01], [-3.17, -1.83, 19.09], [-4.75, -0.91, 20.65], [-3.17, -1.83, 22.22], [-4.75, -0.93, 25.27], [-3.16, -1.83, 26.84], [-4.74, -0.9, 28.39], [-4.75, 0.91, 6.71], [-6.34, 1.83, 8.27], [-4.75, 0.91, 9.83], [-6.33, 1.83, 12.88], [-4.75, 0.91, 14.44], [-6.33, 1.83, 16.01], [-4.75, 0.91, 19.09], [-6.33, 1.83, 20.65], [-4.75, 0.91, 22.22], [-6.34, 1.83, 25.26], [-4.75, 0.91, 26.81], [-6.33, 1.81, 28.38], [-1.58, 0.91, 6.71], [-3.17, 1.83, 8.27], [-1.58, 0.91, 9.83], [-3.17, 1.83, 12.88], [-1.58, 0.91, 14.44], [-3.17, 1.83, 16.01], [-1.58, 0.91, 19.09], [-3.17, 1.83, 20.65], [-1.58, 0.91, 22.22], [-3.16, 1.83, 25.27], [-1.58, 0.91, 26.84], [-3.18, 1.83, 28.39], [-3.17, 3.66, 6.71], [-4.75, 4.57, 8.27], [-3.17, 3.66, 9.83], [-4.75, 4.57, 12.88], [-3.17, 3.66, 14.44], [-4.75, 4.57, 16.01], [-3.17, 3.66, 19.09], [-4.75, 4.57, 20.65], [-3.17, 3.66, 22.22], [-4.75, 4.57, 25.28], [-3.17, 3.65, 26.84], [-4.76, 4.57, 28.4], [-6.33, 3.66, 6.71], [-6.34, -3.66, 8.27], [-6.33, 3.66, 9.83], [-6.33, -3.66, 12.88], [-6.33, 3.66, 14.44], [-6.33, -3.66, 16.01], [-6.33, 3.66, 19.09], [-6.33, -3.66, 20.65], [-6.33, 3.66, 22.22], [-6.33, -3.66, 25.28], [-6.34, 3.65, 26.84], [-6.33, -3.66, 28.42], [-6.33, -1.83, 6.71], [-1.58, 4.57, 8.27], [-6.33, -1.83, 9.83], [-1.58, 4.57, 12.88], [-6.33, -1.83, 14.44], [-1.58, 4.57, 16.01], [-6.33, -1.83, 19.09], [-1.58, 4.57, 20.65], [-6.33, -1.83, 22.22], [-1.58, 4.56, 25.28], [-6.33, -1.83, 26.84], [-1.58, 4.56, 28.39], [-1.58, 6.4, 6.71], [-1.58, -0.92, 8.27], [-1.58, 6.4, 9.83], [-1.58, -0.91, 12.88], [-1.58, 6.4, 14.44], [-1.58, -0.91, 16.01], [-1.58, 6.4, 19.09], [-1.58, -0.91, 20.65], [-1.58, 6.4, 22.22], [-1.58, -0.92, 25.28], [-1.58, 6.39, 26.83], [-1.57, -0.91, 28.39], [-0.73, -0.58, 49.29], [-6.28, 2.62, 48.77], [-7.07, 0.34, 46.86], [-0.73, -0.58, 44.96], [-6.28, 2.63, 44.35], [-0.73, -0.57, 42.62], [-6.28, 2.63, 42.04], [-7.07, 0.34, 40.2], [-0.73, -0.57, 38.36], [-6.28, 2.63, 37.78], [-0.73, -0.57, 36.05], [-6.28, 2.63, 35.41], [-7.07, 0.35, 33.58], [-0.8, -0.58, 31.61], [-6.16, 2.71, 31.22], [-4.69, 0.79, 49.29], [-2.32, 1.25, 48.77], [-3.11, -1.04, 46.86], [-4.69, 0.79, 44.96], [-2.32, 1.25, 44.35], [-4.69, 0.8, 42.62], [-2.32, 1.26, 42.04], [-3.11, -1.03, 40.2], [-4.69, 0.8, 38.36], [-2.32, 1.25, 37.78], [-4.69, 0.8, 36.05], [-2.32, 1.25, 35.41], [-3.12, -1.04, 33.59], [-4.68, 0.81, 31.58], [-2.34, 1.12, 31.22], [-1.53, 3.53, 49.29], [-5.49, -1.5, 48.77], [-6.28, -3.78, 46.86], [-1.53, 3.53, 44.96], [-5.48, -1.49, 44.35], [-1.53, 3.54, 42.62], [-5.48, -1.49, 42.04], [-6.27, -3.77, 40.2], [-1.52, 3.54, 38.36], [-5.48, -1.49, 37.78], [-1.53, 3.54, 36.05], [-5.49, -1.49, 35.41], [-6.29, -3.77, 33.59], [-1.49, 3.6, 31.61], [-5.6, -1.47, 31.22], [-3.9, -3.33, 49.29], [-3.11, 5.36, 48.77], [-3.9, 3.08, 46.86], [-3.9, -3.33, 44.96], [-3.11, 5.37, 44.35], [-3.9, -3.32, 42.62], [-3.11, 5.37, 42.04], [-3.9, 3.08, 40.2], [-3.9, -3.32, 38.36], [-3.11, 5.37, 37.78], [-3.9, -3.32, 36.05], [-3.11, 5.37, 35.42], [-3.88, 3.08, 33.58], [-3.9, -3.36, 31.62], [-3.1, 5.4, 31.2]], "relaxed_positions_A": [[-3.17, -1.83, 6.71], [-4.75, -0.92, 8.27], [-3.17, -1.83, 9.83], [-4.75, -0.91, 12.88], [-3.17, -1.83, 14.44], [-4.75, -0.91, 16.01], [-3.17, -1.83, 19.09], [-4.75, -0.91, 20.65], [-3.17, -1.83, 22.22], [-4.74, -0.92, 25.33], [-3.17, -1.82, 26.91], [-4.74, -0.89, 28.46], [-4.75, 0.91, 6.71], [-6.34, 1.83, 8.27], [-4.75, 0.91, 9.83], [-6.33, 1.83, 12.88], [-4.75, 0.91, 14.44], [-6.33, 1.83, 16.01], [-4.75, 0.91, 19.09], [-6.33, 1.83, 20.65], [-4.75, 0.91, 22.22], [-6.34, 1.84, 25.33], [-4.75, 0.92, 26.88], [-6.33, 1.82, 28.45], [-1.58, 0.91, 6.71], [-3.17, 1.83, 8.27], [-1.58, 0.91, 9.83], [-3.17, 1.83, 12.88], [-1.58, 0.91, 14.44], [-3.17, 1.83, 16.01], [-1.58, 0.91, 19.09], [-3.17, 1.83, 20.65], [-1.58, 0.91, 22.22], [-3.16, 1.84, 25.33], [-1.58, 0.93, 26.91], [-3.18, 1.83, 28.46], [-3.17, 3.66, 6.71], [-4.75, 4.57, 8.27], [-3.17, 3.66, 9.83], [-4.75, 4.57, 12.88], [-3.17, 3.66, 14.44], [-4.75, 4.57, 16.01], [-3.17, 3.66, 19.09], [-4.75, 4.57, 20.65], [-3.17, 3.66, 22.22], [-4.75, 4.58, 25.35], [-3.17, 3.66, 26.91], [-4.76, 4.58, 28.48], [-6.33, 3.66, 6.71], [-6.34, -3.66, 8.27], [-6.33, 3.66, 9.83], [-6.33, -3.66, 12.88], [-6.33, 3.66, 14.44], [-6.33, -3.66, 16.01], [-6.33, 3.66, 19.09], [-6.33, -3.66, 20.65], [-6.33, 3.66, 22.22], [-6.33, -3.65, 25.34], [-6.34, 3.66, 26.9], [-6.33, -3.65, 28.48], [-6.33, -1.83, 6.71], [-1.58, 4.57, 8.27], [-6.33, -1.83, 9.83], [-1.58, 4.57, 12.88], [-6.33, -1.83, 14.44], [-1.58, 4.57, 16.01], [-6.33, -1.83, 19.09], [-1.58, 4.57, 20.65], [-6.33, -1.83, 22.22], [-1.58, 4.57, 25.34], [-6.33, -1.82, 26.91], [-1.57, 4.57, 28.48], [-1.58, 6.4, 6.71], [-1.58, -0.92, 8.27], [-1.58, 6.4, 9.83], [-1.58, -0.91, 12.88], [-1.58, 6.4, 14.44], [-1.58, -0.91, 16.01], [-1.58, 6.4, 19.09], [-1.58, -0.91, 20.65], [-1.58, 6.4, 22.22], [-1.58, -0.91, 25.35], [-1.58, 6.4, 26.9], [-1.57, -0.9, 28.48], [-0.73, -0.59, 49.3], [-6.28, 2.61, 48.77], [-7.07, 0.33, 46.87], [-0.73, -0.59, 44.96], [-6.28, 2.62, 44.35], [-0.73, -0.58, 42.62], [-6.28, 2.62, 42.04], [-7.07, 0.33, 40.2], [-0.73, -0.58, 38.36], [-6.28, 2.62, 37.78], [-0.73, -0.58, 36.05], [-6.28, 2.62, 35.46], [-7.07, 0.33, 33.62], [-0.77, -0.58, 31.77], [-6.24, 2.65, 31.29], [-4.69, 0.78, 49.3], [-2.32, 1.24, 48.77], [-3.11, -1.04, 46.87], [-4.69, 0.78, 44.96], [-2.32, 1.25, 44.35], [-4.69, 0.79, 42.62], [-2.32, 1.25, 42.04], [-3.11, -1.04, 40.2], [-4.69, 0.79, 38.36], [-2.32, 1.25, 37.78], [-4.69, 0.79, 36.05], [-2.31, 1.25, 35.46], [-3.11, -1.04, 33.63], [-4.68, 0.8, 31.77], [-2.32, 1.2, 31.28], [-1.52, 3.52, 49.3], [-5.48, -1.51, 48.77], [-6.28, -3.79, 46.87], [-1.52, 3.52, 44.96], [-5.48, -1.5, 44.35], [-1.52, 3.53, 42.62], [-5.48, -1.5, 42.04], [-6.27, -3.78, 40.2], [-1.52, 3.53, 38.36], [-5.48, -1.5, 37.78], [-1.52, 3.53, 36.05], [-5.49, -1.5, 35.46], [-6.28, -3.78, 33.63], [-1.51, 3.56, 31.77], [-5.52, -1.5, 31.28], [-3.9, -3.33, 49.3], [-3.11, 5.35, 48.77], [-3.9, 3.07, 46.87], [-3.9, -3.33, 44.96], [-3.11, 5.36, 44.35], [-3.9, -3.33, 42.62], [-3.11, 5.36, 42.04], [-3.9, 3.08, 40.2], [-3.9, -3.32, 38.36], [-3.11, 5.36, 37.78], [-3.9, -3.33, 36.05], [-3.11, 5.36, 35.46], [-3.89, 3.08, 33.62], [-3.9, -3.35, 31.77], [-3.1, 5.37, 31.26]], "largest_force_eV_per_A": 0.07}, "notes_on_the_results": {"warnings": ["In the slab of Pr₂O₂S, the elements' potentials have shifted from the bulk's by amounts that differ by 0.31 eV, and their mean places its edges."]}, "run_times": ["structure search with the learned potential PET-MAD and D3 (144 atoms): 151 s on 16 vCPUs (AMD EPYC).", "r²SCAN+rVV10 potentials and edges of a bulk crystal in our DFT code, 2 runs (5 to 6 atoms): 5 to 7 s each on 16 vCPUs (AMD EPYC).", "HSE06 band edges of a bulk crystal in our DFT code (6 atoms): 10 s on 16 vCPUs (AMD EPYC).", "HSE06 band edges of a bulk crystal in our DFT code (5 atoms): 16 s on 16 vCPUs (AMD EPYC).", "r²SCAN+rVV10 relaxation of a slab in our DFT code, 3 runs (60 to 144 atoms): 23 to 541 s each on 16 vCPUs (AMD EPYC, Intel Xeon).", "r²SCAN+rVV10 single point of a slab in our DFT code, 3 runs (60 to 144 atoms): 44 to 406 s each on 16 vCPUs (AMD EPYC, Intel Xeon)."]}